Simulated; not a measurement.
{"property": "segregation of a dopant, solute or vacancy to a planar fault", "host": "GaN", "host_structure": "zinc-blende", "fault": "intrinsic stacking fault on (1 1 1)", "guest": "Ti on a site of Ga, at a charge of +1", "series": ["Guests on sites of Ga at the intrinsic stacking fault on (1 1 1) in zinc-blende GaN"], "definition": "A segregation energy is that of the cell with the guest at a site, less that with it at the reference, 10.1 Å from the fault's middle. A negative one means that the fault binds the guest. The cell has a uniform background of opposite charge, and no free carriers. The record is for this charge alone, which needn't be the stable one. The fault is polar: in r²SCAN an electron's potential energy steps by +0.177 eV across it, as the height rises towards the cation face. So a positive guest lies 0.177 eV higher anywhere below the fault, until free carriers screen the step. Its energies are shifted to count from the crystal on the other side, with the repeated cell's own field taken out. Every method takes r²SCAN's step, so they agree more than they otherwise would.", "method": "r²SCAN, with plane waves and PAW, in a fixed periodic cell of 192 sites, in which the faults lie 21 Å apart and the guest 11.0 Å from its images. The learned potential PET-MAD, which knows no charge, relaxed 24 starts, with the guest or its neighbours pushed off each site. r²SCAN relaxed every atom, from each ideal site, shaken and without symmetry. The plane waves faded out smoothly about a cutoff of 510 eV, with Gaussian smearing of 0.01 eV, and energies are taken to zero width. The k-mesh was 2×2×1, shifted off Γ. The DFT code's search for lower electronic states ran on each final structure, and included magnetic ones. HSE06 and PBEsol repeated the main sites as single points on r²SCAN's structures, at 480 and 480 eV. The structures were scaled by 1.000 for PBEsol, which brings the pure host to that functional's own volume. There is no spin–orbit coupling, and no vibration or temperature. Neighbours are listed out to 2.38 Å, or to 1.22 times the nearest one's distance if that is more.", "known_errors": "No segregation energy has been checked against a measurement. Wider or longer cells moved ten guests' energies by 0.003 eV (3%) on average, and at most by 0.019. A search with about three times the starts, and harder shakes, changed one of 32 cases drawn at random by over 0.01 eV: an interstitial H, by 0.08. None of those guests had a lone pair.", "segregation_energy_on_the_site_nearest_the_fault's_middle_eV": {"r2SCAN": 0.032, "HSE06": 0.038, "PBEsol": 0.036}, "agreement": "The methods agree on the sign. They span 0.006, or 17% of their mean size.", "lowest_site_near_the_fault": {"height_ang": 2.92, "segregation_energy_eV": {"r2SCAN": -0.027, "HSE06": -0.028, "PBEsol": -0.017}}, "sites": [{"height_ang": 0.32, "segregation_energy_eV": {"r2SCAN": 0.032, "HSE06": 0.038, "PBEsol": 0.036}, "r2SCAN": {"without_the_guest": {"stacking": "hexagonal", "neighbours_ang": "4 N at 1.947", "bader_charge_e": 1.67}, "neighbours_ang": "1 N at 1.923, 3 N at 1.930", "move_off_the_site_ang": 0.02, "bader_charge_e": 2.05, "gap_on_a_mesh_that_misses_the_band_edges_eV": 2.92}}, {"height_ang": -2.27, "segregation_energy_eV": {"r2SCAN": 0.14, "HSE06": 0.146, "PBEsol": 0.133}, "r2SCAN": {"without_the_guest": {"stacking": "hexagonal", "neighbours_ang": "4 N at 1.948", "bader_charge_e": 1.66}, "neighbours_ang": "1 N at 1.918, 3 N at 1.929", "move_off_the_site_ang": 0.0, "bader_charge_e": 2.05, "gap_on_a_mesh_that_misses_the_band_edges_eV": 2.86}}, {"height_ang": 2.92, "segregation_energy_eV": {"r2SCAN": -0.027, "HSE06": -0.028, "PBEsol": -0.017}, "r2SCAN": {"without_the_guest": {"stacking": "cubic", "neighbours_ang": "4 N at 1.947", "bader_charge_e": 1.66}, "neighbours_ang": "3 N at 1.927, 1 N at 1.932", "move_off_the_site_ang": 0.03, "bader_charge_e": 2.05, "gap_on_a_mesh_that_misses_the_band_edges_eV": 2.96}}, {"height_ang": -4.87, "segregation_energy_eV": {"r2SCAN": 0.172}, "r2SCAN": {"without_the_guest": {"stacking": "cubic", "neighbours_ang": "4 N at 1.948", "bader_charge_e": 1.66}, "neighbours_ang": "4 N at 1.926", "move_off_the_site_ang": 0.0, "bader_charge_e": 2.04, "gap_on_a_mesh_that_misses_the_band_edges_eV": 2.82}}, {"height_ang": 8.11, "segregation_energy_eV": {"r2SCAN": 0.0}, "r2SCAN": {"without_the_guest": {"stacking": "cubic", "neighbours_ang": "4 N at 1.948", "bader_charge_e": 1.66}, "neighbours_ang": "4 N at 1.926", "move_off_the_site_ang": 0.0, "bader_charge_e": 2.04, "gap_on_a_mesh_that_misses_the_band_edges_eV": 2.92}}, {"height_ang": -10.06, "role": "the reference", "stands_at_eV": 0.177, "r2SCAN": {"without_the_guest": {"stacking": "cubic", "neighbours_ang": "4 N at 1.948", "bader_charge_e": 1.66}, "neighbours_ang": "4 N at 1.926", "move_off_the_site_ang": 0.0, "bader_charge_e": 2.04, "gap_on_a_mesh_that_misses_the_band_edges_eV": 2.87}}], "clean_fault_r2SCAN": {"energy_mJ_per_m2": -52.3, "expansion_along_the_normal_ang": -0.007, "volume_for_each_site_ang3": 11.38}, "perfect_crystal_r2SCAN": {"space_group": "F-43m (216)", "unstrained_cell_to_which_the_indices_refer": {"a_ang": 4.499, "b_ang": 4.499, "c_ang": 4.499, "alpha": 90.0, "beta": 90.0, "gamma": 90.0}, "bulk_modulus_at_fixed_shape_and_sites_GPa": 196, "unstrained_gap_eV": 2.18}, "structures_r2SCAN": {"about": "The atoms are those nearest the guest, in Å from it, with z along the fault's normal.", "cell_ang": [[9.543, -5.51, 0.0], [0.0, 11.019, 0.0], [0.0, 0.0, 20.771]], "at_a_height_of_0.32_ang": ["Ti 0.000 0.000 0.000", "N 0.000 0.000 1.923", "N -1.583 -0.914 -0.617", "N 0.000 1.828 -0.618", "N 1.583 -0.914 -0.618", "Ga -1.600 -0.924 -2.603", "Ga 0.000 1.848 -2.603", "Ga 1.600 -0.924 -2.603", "Ga 1.615 2.773 0.031", "Ga 3.209 0.012 0.031", "Ga -1.594 -2.785 0.031", "Ga 1.594 -2.785 0.031", "Ga -3.209 0.012 0.031", "Ga -1.615 2.773 0.031", "N 0.000 0.000 -3.210", "Ga -1.613 -0.931 2.627", "Ga 0.000 1.863 2.626", "Ga 1.613 -0.931 2.626"], "at_the_reference": ["Ti 0.000 0.000 0.000", "N 1.573 0.908 -0.641", "N 0.000 -1.817 -0.641", "N -1.573 0.908 -0.641", "N 0.000 0.000 1.927", "Ga 1.592 2.783 0.009", "Ga 3.206 -0.013 0.009", "Ga -1.614 -2.770 0.009", "Ga 1.614 -2.770 0.009", "Ga -3.206 -0.013 0.009", "Ga -1.592 2.783 0.009", "Ga 1.593 0.920 -2.632", "Ga -1.614 -0.932 2.615", "Ga 1.614 -0.932 2.615", "Ga 0.000 -1.840 -2.632", "Ga 0.000 1.864 2.615", "Ga -1.593 0.920 -2.632"]}, "run_times": ["r²SCAN relaxation of the perfect crystal, in the DFT code (2 atoms): 8 s on 8 vCPUs (AMD EPYC).", "r²SCAN relaxation of a fault, with single points of it and of the perfect crystal, in the DFT code, 2 runs (16 to 34 atoms): 32 to 112 s each on 16 vCPUs (AMD EPYC).", "a search of a guest's sites and forms on the learned potential PET-MAD (192 atoms): 86 s on 16 vCPUs (Intel Xeon).", "r²SCAN runs of the wide cell without a guest, in the DFT code, 2 runs (192 atoms): 34 to 72 s each on 16 vCPUs (AMD EPYC, Intel Xeon).", "r²SCAN relaxation and single point of a guest at one site, in the DFT code, 6 runs (192 atoms): 313 to 761 s each on 16 vCPUs (AMD EPYC, Intel Xeon).", "HSE06 single points on r²SCAN's structures, in the DFT code (192 atoms): 70 s on one H100.", "PBEsol search for the perfect crystal's volume, in the DFT code (2 atoms): 4 s on 8 vCPUs (AMD EPYC).", "PBEsol single points on r²SCAN's structures, in the DFT code, 4 runs (192 atoms): 127 to 184 s each on 16 vCPUs (AMD EPYC, AMD EPYC 9755, Intel Xeon)."]}